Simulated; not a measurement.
{"property": "local vibrational modes of a defect", "host": "monoclinic ZrO₂", "formula": "ZrO2", "defect": "Si on a site of Zr paired with a vacancy of O", "symbol": "Si_Zr–v_O", "charge": "0", "space_group_of_the_host": "P2_1/c", "series": ["Local modes of Si on a site of Zr paired with another defect, in monoclinic ZrO₂", "Local modes of Si_Zr–v_O in monoclinic ZrO₂, by charge", "Local modes of Si_Zr–v_O(0) across hosts"], "method": "Every value is calculated by DFT, and not measured, in the plane-wave PAW program VASP 6.6.1, and is in the meta-GGA r²SCAN unless it's under another method's name. The cell has 72 sites, on the lattice of r²SCAN in our DFT code, with one mean-value k-point, a cutoff of 500 eV and the PAW files O_GW_new, Si and Zr_sv_GW. Each run began with a rough one in PBEsol. The form and spin that it starts from were the lowest at this charge in HSE06, in a search of many sites, shapes and spins in our DFT code, on an earlier build, in which this charge is stable for some Fermi levels. That leaves out states whose carrier spreads into the host's bands. Such a search misses a lower form in about 4% of cases. r²SCAN relaxed that start, and moved the light atom (Si#1) by ±0.02 Å along three axes. The other force constants began as the perfect supercell's in r²SCAN, with guessed springs for new bonds. Those that a local mode needs were then calculated, by further moves along it, until at least 95% of it lay along calculated moves. That analysis is by our own code. To compare methods, the screened hybrid HSE06 and the GGAs PBEsol and RPBE were each set to relax the defect in that cell, and to move one light atom there along its stiffest axis. All keep that one lattice. Each method's own would change its values. There is no dispersion term, spin–orbit coupling, temperature or zero-point expansion of the lattice.", "lab_check": "For modes of heavier atoms, r²SCAN passed a check against 45 measured lines in semiconductors, with none in an oxide. It found no mode for one. Its harmonic values of the rest were 2.0% off on average and 9% at worst, and its changes between defects in one host were 8% off, with the right sign in 269 of the 270 that were over 3%. HSE06 was about 2% off, and PBEsol and RPBE 3 to 4% too low. Over both H and heavier atoms, 45 isotope shifts were 4.6% off. Most of the measured lines were read in abstracts, reviews and tables, and no mode in a gap of the host's bands was among them.", "known_error": "In 95 defects in oxides, nitrides and other crystals with wide gaps, a cell of about twice this size changed local modes by 0.5% on average and 2.6% at most, but for one that relaxed otherwise. A 2×2×2 k-mesh changed those of about 120 defects by 0.2% on average and 3% at most. Harder PAW files at 950 eV changed 115 defects' modes by 0.5% on average and 7% at most. Moving every atom changed three defects' by at most 0.2%. A mode near a band's edge can count as local in one cell and not in another, and one can be missed if it's weakly localised, above all in a gap, or if it lies mostly on a displaced neighbour. Under 1,000 cm⁻¹ HSE06's values, which come from its forces, are now and then rough. ", "definitions": "A local mode here lies outside the perfect crystal's phonon bands (over 1% above their top, or in a gap and 2.5% clear of them), and has at least 30% of its kinetic energy on the light atoms and their neighbours. The defect's other atoms may have modes of their own, which are given apart, and only where they were calculated and lie over 2% above the bands. The point group is that of the atoms within about 3 Å of the defect, to 0.05 Å. Modes that it makes degenerate are given as one, at their mean, since the cell's shape and its k-points can split them, and can lower the point group too. Wavenumbers are harmonic unless they're called anharmonic, and are for each element's commonest isotope. Whether a mode shows in infrared absorption or Raman scattering isn't calculated. A light atom's force constants and own wavenumbers are with every other atom held, along its three principal axes, and aren't lines of a spectrum. Its quartiles are those of the wavenumbers among which its kinetic energy along that axis is shared once all atoms move. Inside the host's bands these are rough, since they rest mostly on the perfect crystal's force constants, and are no sharp lines. A small v is a vacancy.", "structure_in_r²SCAN": {"shape": "One Si lies 0.67 Å from a 7-fold site of Zr, with 3 O at 1.70 to 1.81 Å. A 3-fold site of O is empty, 1.93 Å from the Si.", "point_group": "C1", "atoms_Å": {"Si#1": "0.000 0.000 0.000", "O#2": "-0.652 -1.197 1.008", "O#3": "-0.552 -0.554 -1.534", "O#4": "1.616 -0.659 -0.470"}, "largest_force_left_eV/Å": 0.005}, "electrons_in_r²SCAN": {"net_spin_μB": 0, "least_gap_within_one_spin_at_the_k_point_eV": 2.35, "energies_of_other_net_spins_above_it_unrelaxed_eV": {"2 μB": 1.92}}, "top_of_the_host's_phonon_bands_in_r²SCAN": "806 cm⁻¹, from the force constants of a perfect cell of 144 sites. Those lack the long-range field of the longest longitudinal optical waves, which may lie higher, or in a gap. Without that field a gap among the optical bands can also close, and a mode in it then isn't listed.", "local_modes": "In r²SCAN none was found about Si#1, whose motion is shared among the host's own modes, or only weakly localised.", "light_atoms_in_r²SCAN": [{"atom": "Si#1", "neighbours_Å": {"O#2": 1.695, "O#3": 1.722, "O#4": 1.807}, "principal_axes": [{"axis": "-0.18 -0.47 0.87", "force_constant_eV/Å²": 24.9, "own_wavenumber_cm⁻¹": 492, "quartiles_cm⁻¹": [300, 370, 680]}, {"axis": "0.15 0.86 0.49", "force_constant_eV/Å²": 19.2, "own_wavenumber_cm⁻¹": 432, "quartiles_cm⁻¹": [220, 390, 480]}, {"axis": "0.97 -0.22 0.09", "force_constant_eV/Å²": 15.3, "own_wavenumber_cm⁻¹": 385, "quartiles_cm⁻¹": [260, 350, 480]}]}], "own_wavenumber_of_Si#1_along_its_stiffest_axis": {"by_method_cm⁻¹": {"r²SCAN": 492, "HSE06": 497, "PBEsol": 458, "RPBE": 452}, "methods'_range_as_%_of_their_mean": 9.5}, "bonds_by_method_Å": {"mean from Si#1 to O#2 and O#3": {"r²SCAN": 1.709, "HSE06": 1.707, "PBEsol": 1.729, "RPBE": 1.734}}, "host_crystal": {"primitive_cell_Å": ["5.1534 0.0000 -0.0098", "0.0000 5.2249 0.0000", "-0.8617 0.0000 5.2606"], "supercell_matrices": {"72 sites": [[-1, 1, 1], [-1, -1, 1], [1, 0, 2]]}}, "run_times": ["r²SCAN relaxation, force constants and local modes, in VASP, in the small cell (71 atoms): 1,560 s on 16 vCPUs (AMD EPYC).", "HSE06 relaxation and displacements, in VASP, in the small cell (71 atoms): 3,819 s on 32 vCPUs (AMD EPYC).", "PBEsol relaxation and displacements, in VASP, in the small cell (71 atoms): 522 s on 16 vCPUs (Intel Xeon).", "RPBE relaxation and displacements, in VASP, in the small cell (71 atoms): 400 s on 16 vCPUs (AMD EPYC).", "r²SCAN single point at another spin, in VASP, in the small cell (71 atoms): 264 s on 16 vCPUs (Intel Xeon)."]}